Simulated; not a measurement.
{"formula": "Pt5Ga2", "space_group": "Pnma", "property": "orbital make-up of the electronic states", "method": {"name": "r²SCAN, with Löwdin's projections of the states", "program": "our DFT code", "known_error": "In our tests on 61 crystals, our DFT code and VASP agreed within 0.05 eV on a centre and 1 point on a share nine times in ten, but another choice of orbitals often changes a share by 10 to 60% of itself, and typically moves a centre by 0.1 eV, or by 0.3 for an early metal's d and 0.7 for a metal's p."}, "notes": ["Our DFT code projects the states on free atoms' orbitals, made orthogonal by Löwdin's method, and our own script averages over energy, so counts and shares are approximate.", "A shell's centre is the mean energy of the middle 80% of its filled states, over all its element's atoms, and its marks are the means around their 10% and 90% points. Its count includes its share of the bonds, so a formally empty shell has one too.", "Energies are from the Fermi level, and states are counted down to −12 eV, or −17 for Ga 4s and Ga 4p. A shell may have gaps between its marks, so its centre is a mean and needn't be a level. Weight in a distant band can pull a mark far out, and the centre too.", "Densities of states are of both spins, and are converged to about 5%, except beside narrow peaks and in dips. Those at the Fermi level are averaged over about 0.1 eV, so beside a steep edge they take in its tail.", "The rest of the states lies in shells that aren't named, such as most elements' outer s, or in no orbital, as between the atoms. Most metals' empty p shells aren't projected on, so their neighbours' counts and shares take in part of that weight.", "These states are calculated without spin–orbit coupling, which would split Pt 5d."], "structure": {"cell": {"a": 5.499, "b": 4.084, "c": 18.677}, "sites": [["Pt", "4c", 0.0319, 0.25, 0.0888], ["Pt", "4c", 0.0353, 0.25, 0.3801], ["Pt", "4c", 0.1654, 0.25, 0.8199], ["Pt", "4c", 0.1396, 0.25, 0.2337], ["Pt", "4c", 0.1676, 0.25, 0.5302], ["Ga", "4c", 0.1737, 0.25, 0.6743], ["Ga", "4c", 0.1993, 0.25, 0.9569]], "relaxed_in": "r²SCAN", "starting_structure": "a guess, made by putting other elements into another crystal's structure, and relaxing or resizing it with learned potentials"}, "values": {"filled_shells": {"Pt 5d": {"electrons_per_atom": 9.0, "centre_eV": -3.38, "lower_mark_eV": -5.9, "upper_mark_eV": -1.0}, "Ga 4s": {"electrons_per_atom": 1.2, "centre_eV": -7.63, "lower_mark_eV": -10.0, "upper_mark_eV": -1.7}, "Ga 4p": {"electrons_per_atom": 2.2, "centre_eV": -4.91, "lower_mark_eV": -7.9, "upper_mark_eV": -1.7}}, "states_at_the_fermi_level_per_eV_per_atom": 0.43, "mean_states_per_eV_per_atom_in_ranges_from_the_fermi_level": {"−1.5 to 0 eV": 0.76, "−0.3 to 0 eV": 0.57, "0 to 0.3 eV": 0.39, "0 to 1.5 eV": 0.31}, "shares_at_the_fermi_level_percent": {"Pt 5d": 80, "Ga 4p": 9, "Ga 4s": 4, "the rest": 7}, "states_at_the_fermi_level_per_eV_per_atom_of_its_element": {"Pt 5d": 0.48, "Ga 4s": 0.06, "Ga 4p": 0.13}}, "ground_state": {"method": "r²SCAN", "program": "our DFT code", "energy_above_hull_meV_per_atom": 20, "magnetic_order": "none"}, "notes_on_the_results": {"notes": ["Within 1.5 eV of the Fermi level the density of states, per eV and atom and averaged over about 0.1 eV, is highest (1.17) at the lower end of that range. Within 1.5 eV of the Fermi level it is lowest (0.22) at +0.80 eV."]}, "run_times": {"this_property": ["Our DFT code, r²SCAN single point with density of states (28 atoms, 189 k-points, 768-point k-mesh for the density of states): 12 min on 16 vCPUs (Intel Xeon)."]}}